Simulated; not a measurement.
{"formula": "La2NiSn", "space_group": "Pnma", "property": "Bader charges", "method": {"name": "r²SCAN, with Bader's analysis of the density", "program": "our DFT code", "known_error": "In our tests on over 100 crystals, our DFT code's and VASP's mean charges of an element differed by 0.01 e in the median, and by about 0.3 e at most, in perchlorates, where our DFT code's match a calculation with all the electrons."}, "notes": ["Sites are numbered by element in the order of the structure's list, and are given only where an element's atoms differ by 0.05 e or more.", "A Bader charge is not an oxidation state: in a salt it's usually smaller, and in an alloy it also counts how the atoms share the space.", "Our own script averages the atoms' charges, and gives any maximum of the density on a bond between two like atoms of a non-metal or metalloid to those atoms.", "Electrons between the atoms, as in an electride, count as an atom's unless the density has a maximum there.", "The values leave out spin–orbit coupling."], "values": {"mean_charges_e": {"La": 1.27, "Ni": -0.92, "Sn": -1.62}, "charges_of_unlike_sites_e": {"La1": 1.23, "La2": 1.31}, "mean_basin_volumes_Å3": {"La": 26.1, "Ni": 19.4, "Sn": 40.9}}, "structure": {"cell": {"a": 8.435, "b": 4.601, "c": 11.609}, "sites": [["La", "4c", 0.0435, 0.25, 0.1955], ["La", "4c", 0.2846, 0.25, 0.9532], ["Ni", "4c", 0.4311, 0.25, 0.5224], ["Sn", "4c", 0.1684, 0.25, 0.6616]], "relaxed_in": "r²SCAN", "starting_structure": "a guess, made by putting other elements into another crystal's structure, and relaxing or resizing it with learned potentials"}, "ground_state": {"method": "r²SCAN", "program": "our DFT code", "energy_above_hull_meV_per_atom": 0, "magnetic_order": "none"}, "run_times": {"this_property": ["Our DFT code, r²SCAN single point with Bader charges (16 atoms, 192 k-points): 31 s on 16 vCPUs (AMD EPYC)."]}}